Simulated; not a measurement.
{"title": "Diffusion of W through TaSi₂, as an interstitial", "series": ["Guests in TaSi₂, between the sites", "W in silicides, between the sites"], "method": "Plane-wave PAW DFT in our DFT code, in a neutral periodic cell of the ideal crystal, of fixed size, at 0 K, with no zero-point energy or spin–orbit coupling. The learned potential PET-OMat-S 1.0 proposed starting structures, and gives none of the values. r²SCAN relaxed them with quicker settings: a 2×2×2 k-mesh, a smearing of 0.2 eV, coarser grids, larger cores for a host's late metals, and plane waves that fade out around 390 eV. r²SCAN's energies are single points at those structures, on a 5×5×5 mesh (interpolated from a coarser one) with that cutoff at 390 eV and a search for lower electronic and magnetic states, and are extrapolated from a smearing of 0.1 eV to none. PBEsol, RPBE and optB86b-vdW gave single points on the coarse mesh, with spin only where r²SCAN has moments and with those structures stretched to each one's own lattice, and take r²SCAN's correction for the mesh. Tantalum has 13 valence electrons.", "search": "The potential found 16 forms and tried 76 paths between them. r²SCAN then made 25 relaxations, screened the saddles that could matter by single points, and made 14 climbing-image elastic bands, from bent starts. No saddle's vibrations were calculated. The search lets the guest push out a host atom that stays near, but adds no other defect to the ideal crystal. This is diffusion through the perfect lattice, while in a real film grain boundaries are often much faster.", "definitions": "The migration barrier is the highest saddle of the lowest path found on which the guest can travel without end, over the defect's lowest form. The highest saddle over the guest's own element is the solution energy plus the barrier. The guest comes from body-centred cubic W. A relaxation volume is by how much the defect would swell the crystal at a fixed shape (which the bulk modulus also assumes), and directions are on the conventional cell's three axes.", "known_errors": "Interstitials' barriers in compounds haven't been checked against measurements. In tests, a final mesh 1.6 times as dense moved 9 barriers by 0.01 eV on average (0.4% of their size, and 0.03 eV at most), and 21 vacancies' formation energies by 0.03 eV on average (1.4% of their size, and 0.13 eV at most). Cells of twice the size moved 14 barriers by 0.09 eV on average (3.0% of their size, and 0.39 eV at most), and 12 vacancies' formation energies by 0.07 eV on average (2.3% of their size, and 0.29 eV at most). VASP in our DFT code's place moved 7 barriers by 0.01 eV on average (0.3% of their size, and 0.02 eV at most), and 4 vacancies' formation energies by 0.01 eV on average (0.3% of their size, and 0.02 eV at most). The search can miss a lower path or form. Of 53 routes that a test searched again, twice as hard and with other potentials, 4 ended with a saddle or a resting form over 0.1 eV lower, and 2 with one that much higher, by up to 23% of the barrier. ", "host": {"name": "TaSi₂", "structure": "CrSi₂ type", "space_group": "P6_222 (180)", "r²SCAN lattice constants, Å": [4.777, 4.777, 6.556], "r²SCAN bulk modulus, GPa": 196, "supercell": "162 sites, at least 13.11 Å from their images", "formation energy, eV per atom": {"r²SCAN": -0.46, "PBEsol": -0.58, "RPBE": -0.44, "optB86b-vdW": -0.45}, "r²SCAN mean Bader charges, e": {"Ta": 0.94, "Si": -0.47}, "r²SCAN chemical potentials, in eV from the pure elements'": {"Ta-rich": {"Ta": 0.0, "Si": -0.69}, "Si-rich": {"Ta": -1.38, "Si": 0.0}}}, "values": {"migration barrier, eV": {"r²SCAN": 1.15, "PBEsol": 1.1, "RPBE": 1.16, "optB86b-vdW": 1.19}, "solution energy, eV": {"r²SCAN": 5.73, "PBEsol": 5.71, "RPBE": 5.31, "optB86b-vdW": 5.37}, "highest saddle over the guest's own element, eV": {"r²SCAN": 6.89, "PBEsol": 6.81, "RPBE": 6.47, "optB86b-vdW": 6.56}, "directions": "That barrier is for travel in all three dimensions.", "agreement": "r²SCAN, PBEsol, RPBE and optB86b-vdW put the migration barrier from 1.10 to 1.19 eV, a spread of 8% of r²SCAN's value."}, "rates": {"about": "Each is log₁₀ of a rate in s⁻¹, as ν exp(−E/kT) with that functional's energy. ν is 2.5 THz, the frequency in a sine-shaped well of the limiting hop's r²SCAN height, length and mass. That leaves out the entropy and the number of equivalent hops, which can add two or more decades, and an error of 0.1 eV is 0.75 decades at 400 °C.", "one interstitial's passages over the highest saddle": {"100 °C": {"r²SCAN": -3.2, "PBEsol": -2.4, "RPBE": -3.3, "optB86b-vdW": -3.7}, "400 °C": {"r²SCAN": 3.8, "PBEsol": 4.2, "RPBE": 3.7, "optB86b-vdW": 3.5}, "800 °C": {"r²SCAN": 7.0, "PBEsol": 7.3, "RPBE": 6.9, "optB86b-vdW": 6.8}}}, "the lowest form, in r²SCAN": {"form": "The guest lies off the sites, 1.74 Å from the nearest.", "guest's nearest atoms' distances, Å": {"Si": [2.26, 2.26, 2.28, 2.28], "Ta": [2.62, 2.62, 2.82, 2.83]}, "guest's Bader charge, e": -1.38, "guest's Bader volume, Å³": 18.1, "guest's moment, μB": 0.0, "relaxation volume, Å³": 27.1, "atoms around the guest (x y z from it, Å)": "Si 1.70 0.52 -1.39; Si -1.69 0.52 1.40; Si -1.50 -1.07 -1.34; Si 1.51 -1.06 1.34; Ta -1.32 1.98 -1.08; Ta 1.32 1.98 1.09; Ta 1.28 -2.27 -1.09; Ta -1.27 -2.27 1.09; Ta 0.01 -0.15 -3.25; Ta 0.00 -0.15 3.25"}, "the highest saddle, in r²SCAN": {"on a hop in which": "the guest moves 1.65 Å, an atom of Si moves 1.16 Å and an atom of Si moves 1.05 Å", "guest's nearest atoms' distances, Å": {"Si": [2.3, 2.35, 2.36, 2.54, 2.95], "Ta": [2.56, 2.73, 2.81]}, "guest's moment, μB": 0.0, "relaxation volume, Å³": 24.6, "atoms around the guest (x y z from it, Å)": "Si 0.19 -2.23 -0.51; Si 1.27 1.57 -1.20; Si -1.28 0.23 1.96; Si 1.39 -1.07 1.84; Ta -2.47 -0.55 -0.39; Ta 2.64 -0.53 -0.43; Ta 1.38 1.62 1.83; Si -1.01 -1.14 -2.53; Si 1.32 -0.07 -2.78; Ta -1.01 1.55 -2.54; Si -2.21 2.29 -0.35; Ta -1.09 -2.48 1.77"}, "path": {"about": "Energies here are r²SCAN's with the quicker settings, over form A, which is the lowest with the final ones. These hops can be repeated without end, and each round advances the guest by 2.19 Å along [0 0 1] on average.", "forms": {"A": {"energy, eV": 0.0, "form": "The guest lies off the sites, 1.74 Å from the nearest."}, "B": {"energy, eV": 0.44, "form": "The guest lies off the sites, 1.28 Å from the nearest. Empty or shared sites: Si (1.3 Å from the guest), Si (1.3 Å from the guest). An atom of Si (2.3 Å from the guest) lies off the sites, 2.26 Å from an atom of Si. An atom of Si (2.3 Å from the guest) lies off the sites, 2.26 Å from an atom of Si."}, "C": {"energy, eV": 0.41, "form": "The guest lies off the sites, 1.31 Å from the nearest. Empty or shared sites: Si (1.3 Å from the guest), Si (1.3 Å from the guest). An atom of Si lies off the sites, 2.25 Å from the guest. An atom of Si lies off the sites, 2.25 Å from the guest."}}, "hops": [{"from": "A", "to": "B", "in which": "the guest moves 1.12 Å and an atom of Si moves 1.11 Å", "top, eV": 0.71}, {"from": "B", "to": "C", "in which": "the guest moves 1.65 Å, an atom of Si moves 1.16 Å and an atom of Si moves 1.05 Å", "top, eV": 1.14}, {"from": "C", "to": "B", "in which": "the guest moves 1.65 Å, an atom of Si moves 1.16 Å and an atom of Si moves 1.05 Å", "top, eV": 1.14}, {"from": "B", "to": "A", "in which": "the guest moves 1.12 Å and an atom of Si moves 1.11 Å", "top, eV": 0.71}]}, "run_times": ["r²SCAN relaxation of the perfect supercell, in our DFT code (162 atoms): 145 s on 16 vCPUs (AMD EPYC).", "r²SCAN single points at the full cutoff, on the fine mesh with a search for lower electronic states, and on the coarse mesh, in our DFT code, 5 runs (162 to 163 atoms): 366 to 602 s each on 32 vCPUs (AMD EPYC, Intel Xeon).", "single points in PBEsol, RPBE, optB86b-vdW, in our DFT code, 2 runs (162 to 163 atoms): 196 to 978 s each on 8 vCPUs (AMD EPYC).", "relaxations of a reference crystal or molecule in each functional, in our DFT code, 8 runs (1 to 9 atoms): 4 to 43 s each on 8 vCPUs (AMD EPYC).", "a search for forms and paths with the learned potential PET-OMat-S 1.0, which only proposes structures (163 atoms): 1,276 s on 8 vCPUs (AMD EPYC).", "a stretch of the search for the lowest path, which is many r²SCAN relaxations and elastic bands, in our DFT code, 5 runs (163 atoms): 1,039 to 3,453 s each on 16 vCPUs (AMD EPYC)."]}